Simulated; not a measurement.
{"property": "nucleation of a metal on a surface: a small cluster, flat against heaped", "metal": "Ir", "atoms": 3, "substrate": "bare TiC(100)", "series": ["Ir clusters on bare TiC(100), by the number of atoms", "Clusters of 3 atoms on bare TiC(100), by the metal", "Clusters of 3 Ir atoms, by the substrate"], "slab": "The slab was cut from the bulk crystal, with 4 atomic layers. The lowest 2 are held at the bulk's places. Its cell has 104 atoms. ", "method": "Plane-wave PAW DFT, with a dipole correction, a 3×3 k-mesh and 0.15 eV of Gaussian smearing, from which the energies are extrapolated to none. r²SCAN+rVV10 (cutoff 570 eV) chose the structures. RPBE (420 eV) and PBEsol (420 eV) relaxed those again wherever they give a value, with no wider search. All are on r²SCAN+rVV10's lattice. In the DFT code each final energy had a search for lower electronic states with collinear spins, which doesn't try every magnetic order. There is no spin–orbit, zero-point or thermal term, and no vibrations were calculated. The free atom is in each method's lowest state, which needn't be the real atom's.", "search": "The learned potentials PET-MAD-S v1.6.0 and PET-OMat-S v1.0.0 (with D3) and a third one relaxed 370 random, grown and altered starts, and any that split or came within 4.3 Å of its periodic image was dropped. r²SCAN+rVV10 at 450 eV on a 2×2 k-mesh shifted off Γ began to relax 19 of their low structures, and went on with 5, of which 2 had the full settings. A potential also chose some of the relaxations' steps, but every structure here ends on DFT's own forces (at most 0.06 eV/Å, or 0.08 in the other relaxed methods).", "definitions": "A cluster is heaped if an atom sits on top of others, or stands over 1.2 Å above one and clearly further from the slab, so an upright one counts. Any other is called flat, and can be tilted, puckered or even three-dimensional. Either may be a saddle. One under which a bond of the slab has parted counts apart, as reacted. Reactions, alloying and defects weren't searched for. But for their difference, the energies are of the lower of flat and heaped, and a positive binding is a gain.", "known_errors": "This method missed our own marks against measurements. In r²SCAN+rVV10, dimers' binding on metals had a median error of 47% (0.09 eV; always guessing the measured median gives 34%), too strong in 6 of 14, with the right sign in 10 of 11 changes over 0.1 eV. Lone atoms' binding, nearly all on metals, had a median error of 26% (0.53 eV; always guessing the measured median gives 15%), too strong in 21 of 26, with the right sign in 48 of 62 changes over 0.1 eV. Whether the flat cluster of six is the lower gave the observed wetting in 50 of 59 pairs, and wrongly said 'wets' in 9 and 'does not wet' in 0, while guessing that metals alone are wetted gets 50. No nitride, silica or passivated face was among these. A search of twice the effort from another seed, on 25 random pairs of this sort, ended over 0.1 eV lower for 8 of 129 structures and as much higher for 1 (by at most 1.2 eV, or 11% of that one's binding against free atoms). It found 6 forms that the first hadn't, and missed 3. With a denser mesh (and a metal one layer thicker) or a wider sheet, the binding per atom of 12 clusters of four against free atoms moved by at most 0.09 eV (2%). Heaped less flat moved by at most 0.11 eV (10% of its mean size), but for one case whose new search missed the lowest heap, by 2.0 eV.", "energies_eV": {"heaped less flat, for the whole cluster (positive if flat is lower)": {"r²SCAN+rVV10": 1.78, "RPBE": 1.46, "PBEsol": 1.91}, "binding per atom, against lone adatoms": {"r²SCAN+rVV10": 0.87, "RPBE": 0.8, "PBEsol": 0.84}, "binding of the last atom, against a lone adatom": {"r²SCAN+rVV10": 1.56, "PBEsol": 1.46}, "energy per atom over the bulk metal": {"r²SCAN+rVV10": 1.63, "RPBE": 1.34, "PBEsol": 1.59}, "binding per atom, against free atoms": {"r²SCAN+rVV10": 5.95, "RPBE": 5.18, "PBEsol": 6.78}}, "agreement_on_the_sign": {"heaped less flat, for the whole cluster (positive if flat is lower)": "all 3 methods agree", "binding per atom, against lone adatoms": "all 3 methods agree"}, "structures_in_r²SCAN+rVV10": {"surface_cell_ang": [[11.02, 0.0], [0.0, 11.02]], "flat": {"shape": "a line", "raised_atoms": 0, "distances_between_neighbours_ang": [2.51, 2.51], "each_atom's_nearest_in_the_slab_ang": ["C 1.86", "C 1.88", "C 1.88"], "heights_over_the_clean_slab's_highest_atom_but_H_ang": [1.73, 1.81, 1.81], "largest_move_of_a_slab_atom_but_H_ang": 0.13, "bader_charge_e": -0.95, "atoms'_Hirshfeld_moments_muB": [0.0, 0.0, 0.0], "moment_of_the_cell_muB": 0.0, "work_function_eV": 4.22, "binding_within_the_cluster_lifted_off_and_frozen_eV": 6.67, "binding_of_that_frozen_cluster_to_the_slab_eV": 11.17, "distance_to_its_periodic_image_ang": 7.4, "atoms_from_its_middle_ang": ["Ir 0.00 0.00 -0.05", "Ir 2.09 -1.39 0.03", "Ir -2.09 1.39 0.03"], "nearest_slab_atoms_ang": ["C 0.00 0.00 -1.91", "C 2.57 -1.71 -1.76", "C -2.57 1.71 -1.76", "Ti 2.18 0.51 -1.83", "Ti -2.18 -0.51 -1.83", "Ti 0.37 -2.21 -1.83", "Ti -0.37 2.21 -1.83", "Ti -4.72 1.28 -1.88", "Ti 4.72 -1.28 -1.88", "Ti -2.98 3.87 -1.88", "Ti 2.98 -3.87 -1.88"]}, "heaped": {"shape": "planar", "raised_atoms": 1, "distances_between_neighbours_ang": [2.4, 2.4], "each_atom's_nearest_in_the_slab_ang": ["C 1.99, C 2.11", "C 1.99, C 2.11", "C 2.80"], "heights_over_the_clean_slab's_highest_atom_but_H_ang": [1.73, 1.73, 3.45], "largest_move_of_a_slab_atom_but_H_ang": 0.65, "bader_charge_e": -0.33, "atoms'_Hirshfeld_moments_muB": [0.3, 0.3, 1.5], "moment_of_the_cell_muB": 2.3, "work_function_eV": 4.5, "binding_within_the_cluster_lifted_off_and_frozen_eV": 7.28, "binding_of_that_frozen_cluster_to_the_slab_eV": 8.79, "distance_to_its_periodic_image_ang": 8.4, "atoms_from_its_middle_ang": ["Ir -1.40 0.93 -0.57", "Ir 1.40 -0.93 -0.57", "Ir 0.00 0.00 1.15"], "nearest_slab_atoms_ang": ["C 0.00 0.00 -1.65", "C 2.53 -1.69 -2.18", "C -2.53 1.69 -2.18", "Ti 2.24 0.56 -2.38", "Ti -2.24 -0.56 -2.38", "Ti 0.34 -2.28 -2.38", "Ti -0.34 2.27 -2.38"]}}, "lone_adatom": {"binding_against_the_free_atom_eV": {"r²SCAN+rVV10": 5.07, "RPBE": 4.39, "PBEsol": 5.95}, "in_r²SCAN+rVV10": {"each_atom's_nearest_in_the_slab_ang": ["C 2.03, C 2.03"], "heights_over_the_clean_slab's_highest_atom_but_H_ang": [1.57], "largest_move_of_a_slab_atom_but_H_ang": 0.22, "bader_charge_e": -0.14, "atoms'_Hirshfeld_moments_muB": [0.0], "moment_of_the_cell_muB": 0.0, "work_function_eV": 4.25}}, "free_atom's_unpaired_electrons": {"r²SCAN+rVV10": 3.0, "RPBE": 3.0, "PBEsol": 3.0}, "bulk_metal_cohesive_energy_eV": {"r²SCAN+rVV10": 7.58, "RPBE": 6.53, "PBEsol": 8.38}, "clean_slab_in_r²SCAN+rVV10": {"work_function_eV": 4.5}, "other_runs": "Those of the lone adatom, the clean slab and the other references are in this pair's record of two atoms, and each smaller cluster's in its own.", "run_times": ["relaxations with a learned potential, and not DFT, 4 runs (107 atoms): 1 to 9 s each on one shared H100.", "search for a cluster's structures on the learned potential PET-MAD-S v1.6.0 (107 atoms): 597 s on 8 vCPUs (AMD EPYC).", "search for a cluster's structures on the learned potential PET-OMat-S v1.0.0 (107 atoms): 460 s on 8 vCPUs (AMD EPYC).", "r²SCAN+rVV10 points of a first look at a cluster, in the DFT code, 12 runs (107 atoms): 91 to 349 s each on 16 vCPUs (AMD EPYC, Intel Xeon).", "r²SCAN+rVV10 points of a first look at a cluster (first steps chosen on PET-MAD-S v1.6.0, corrected to them), in the DFT code, 5 runs (107 atoms): 108 to 171 s each on 16 vCPUs (AMD EPYC, Intel Xeon).", "r²SCAN+rVV10 points of a first look at a cluster (first steps chosen on PET-OMat-S v1.0.0, corrected to them), in the DFT code, 2 runs (107 atoms): 141 to 170 s each on 16 vCPUs (AMD EPYC).", "r²SCAN+rVV10 points that relax a cluster, in the DFT code (107 atoms): 127 s on 16 vCPUs (Intel Xeon).", "r²SCAN+rVV10 points that relax a cluster, with the search for lower states (first steps chosen on PET-OMat-S v1.0.0, corrected to them), in the DFT code (107 atoms): 419 s on 32 vCPUs (AMD EPYC).", "r²SCAN+rVV10 points that relax a cluster, with the search for lower states, in the DFT code (107 atoms): 522 s on 32 vCPUs (AMD EPYC).", "RPBE points that relax a cluster, with the search for lower states (first steps chosen on PET-OMat-S v1.0.0, corrected to them), in the DFT code (107 atoms): 160 s on 32 vCPUs (AMD EPYC).", "PBEsol points that relax a cluster, with the search for lower states (first steps chosen on PET-OMat-S v1.0.0, corrected to them), in the DFT code (107 atoms): 132 s on 32 vCPUs (AMD EPYC).", "r²SCAN+rVV10 single points of a cluster lifted off its slab, with the search for lower states, in the DFT code, 2 runs (3 atoms): 425 to 1,340 s each on 8 vCPUs (Intel Xeon).", "RPBE points that relax a cluster, with the search for lower states, in the DFT code (107 atoms): 198 s on 32 vCPUs (AMD EPYC).", "PBEsol points that relax a cluster, with the search for lower states, in the DFT code (107 atoms): 255 s on 32 vCPUs (Intel Xeon)."]}